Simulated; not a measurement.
{"formula": "Y3MnGa3", "space_group": "C2/m", "property": "magnetic ground state among collinear orders", "method": {"name": "r²SCAN", "program": "dft", "known_error": "On metals of V to Ni other than oxides and halides in our tests, it told rightly whether a magnet has a net moment or is an antiferromagnet in 82 of 96, made strong magnets' net moments 14% too large on average, and gave moments to 13 of 22 that have no magnetic order. Its competing phases and elements may have used any of our builds. Put on one zero, their energies agreed within 0.13 meV per atom in nine of ten, but about one magnetic run in fifty ended in another state."}, "notes": ["The moments are spins alone, and a site's is that within a sphere whose radius is about 0.4 of its atom's shortest bond.", "A label such as Y1 counts that element's sites, in the structure's order.", "Moments that are too large can reverse the polarisation's sign, as they do in iron.", "In our tests r²SCAN made most magnetic metals' net moments too large, a few by over half. A weak moment can be several times too large, and even a large one may not be real."], "caution": "Some of these results are doubtful; see the notes after them.", "values": {"magnetic_order": "ferromagnetic", "kind_of_order_is_decided_in_this_method": true, "net_moment_μB_per_formula_unit": 2.8, "magnetisation_T": 0.21, "site_moments_μB": {"Y1": -0.14, "Y2": -0.08, "Y3": -0.17, "Mn": 3.76, "Ga1": -0.09}, "spin_polarisation_at_fermi_level_percent": -6, "list_of_orders": [{"order": "parallel spins", "energy_meV_per_magnetic_atom": 0}, {"order": "spins opposed in none of the Mn–Mn pairs at 3.40 Å, none at 5.38 Å and all at 10.82 Å", "energy_meV_per_magnetic_atom": 5.0}, {"order": "spins opposed in none of the Mn–Mn pairs at 3.40 Å, half at 5.38 Å and half at 10.82 Å", "energy_meV_per_magnetic_atom": 10.3}, {"order": "spins opposed in none of the Mn–Mn pairs at 3.40 Å, all at 5.38 Å and none at 10.82 Å", "energy_meV_per_magnetic_atom": 27}, {"order": "spins opposed in all of the Mn–Mn pairs at 3.40 Å, all at 5.38 Å and none at 10.82 Å", "energy_meV_per_magnetic_atom": 31}]}, "structure": {"cell": {"a": 11.015, "b": 4.318, "c": 14.09, "beta": 110.03}, "sites": [["Y", "4i", 0.0224, 0, 0.3779], ["Y", "4i", 0.1041, 0, 0.9209], ["Y", "4i", 0.2399, 0, 0.2278], ["Mn", "4i", 0.2577, 0, 0.595], ["Ga", "4i", 0.3691, 0, 0.4562], ["Ga", "4i", 0.3925, 0, 0.9252], ["Ga", "4i", 0.4644, 0, 0.7678]], "relaxed_in": "r²SCAN", "starting_structure": "a guess, made by putting other elements into a known structure and scaling its cell"}, "ground_state": {"method": "r²SCAN", "program": "dft", "energy_above_hull_meV_per_atom": 9}, "notes_on_the_results": {"notes": ["By their coarse meshes of k-points, the list's energies can be several meV off.", "The polarisation is averaged over about 0.1 eV, and is negative since it favours the minority spin.", "This is the lowest state found from 18 collinear starts. The list's distances and energies, per Mn, are from rougher runs with fewer k-points, on the structure relaxed from parallel spins. With the full k-points, and relaxed only where that promised a gain, the best other state lies 4.6 meV per Mn higher. The list leaves out further states, from +33 up."]}}